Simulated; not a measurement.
{"material": "P4₂/m La₂Pd₂O₅(110) on C2/c SrAl₄O₇(100)", "family": "junctions of semiconductors and insulators", "design": {"substrate": "SrAl4O7", "film": "La2Pd2O5", "fit": 1}, "method": "One abrupt interface between two stoichiometric slabs in vacuum, at 0 K, with the film strained to the substrate. Indices are on the axes of each space group's standard setting. Each crystal was relaxed beforehand in r²SCAN+rVV10 in VASP. The learned potential PET-MAD ranked its faces and endings, and with D3 chose the arrangement, and but for magnetic metals and some other magnets set the film's thinning and inner displacements and each slab's far face, which DFT holds as they are. r²SCAN+rVV10 in our DFT code (PAW, 480 eV, dipole correction) relaxed up to 6 Å on each side of the interface, and the same atoms of each slab alone, for up to three pairs of endings. The values are those of the pair with the highest work of separation less the cost of its two cuts, which is the potential's less what the bare slabs gain in DFT. Band edges are those of the unstrained bulk crystals in HSE06, plus any spin–orbit shift from r²SCAN in VASP, lined up by the atoms' potentials in each slab's middle, and followed to the interface along any field there.", "check_against_measurements": {"summary": "The valence offsets were compared with published measurements on 103 pairs, whatever face was measured, and the conduction offsets on 40, many of them derived from measured gaps. They were 0.91 and 0.93 eV off (root mean square). Half of the valence offsets were within 0.38 eV, but 19 missed by over 1 eV, and the worst by 3.9 eV. Sorted afterwards, those with a face that is said to be made neutral by a partly filled plane, or with a warning of a field, did no better than predicting no change, and those with a gap of over 6 eV were about 1.2 eV off. The work and the dipole are unchecked. About a fifth of the library was added after this comparison: most of its magnets, ordered alloys and semimetals, every crystal of over 24 atoms, and those with Pr, Nd or a noble gas.", "properties": {"valence offset": {"bar": "missed, with a mean error in a change of 0.92 eV, against a bar of 0.35 and 1.76 for predicting no change", "least_change_taken_as_resolved": "0.95 eV"}, "conduction offset": {"bar": "missed, with a mean error in a change of 0.70 eV, against a bar of 0.35 and 1.42 for predicting no change", "least_change_taken_as_resolved": "0.95 eV"}}}, "warnings": ["Nothing tests how far the two crystals would react in time, or whether this interface could be grown. Other faces, endings or oxygen contents can give very different values."], "caution": "Some of these results are doubtful; see the notes after them.", "substrate": {"formula": "SrAl4O7", "space_group": "C2/c", "lattice_lengths_A": [13.008, 9.011, 5.534], "face": "(100)", "cells_in_the_ending": 1, "outer_planes_before_relaxing": "SrO, Al₂O₄ at 1.5 Å, Al₂O₂ at 2.2 Å (the cut goes through a plane of Sr₂O₂, and leaves it partly filled, with SrO)", "on_the_relaxed_bare_face": "each element's outermost atom lies at a depth of 0.0 Å for O, 0.3 Å for Sr and 1.1 Å for Al", "hse06_gap_eV": 5.59, "r2scan_rvv10_gap_without_spin_orbit_coupling_eV": 4.42, "spin_orbit_coupling_included": true, "bare_ionisation_energy_eV": 6.32, "bare_electron_affinity_eV": 0.73}, "film": {"formula": "La2Pd2O5", "space_group": "P4_2/m", "lattice_lengths_A": [6.678, 6.678, 5.611], "face": "(110)", "cells_in_the_ending": 1, "outer_planes_before_relaxing": "LaO₂, Pd at 0.5 Å, LaO₂ at 1.0 Å, Pd at 1.4 Å", "on_the_relaxed_bare_face": "each element's outermost atom lies at a depth of 0.0 Å for O, 0.2 Å for La and 0.4 Å for Pd", "note": "The lattice lengths are the unstrained crystal's, and the bare levels the strained film's.", "hse06_gap_eV": 2.86, "r2scan_rvv10_gap_without_spin_orbit_coupling_eV": 1.48, "spin_orbit_coupling_included": true, "bare_ionisation_energy_eV": 4.85, "bare_electron_affinity_eV": 1.99}, "fit": "1 cell of La₂Pd₂O₅(110) on 1 of SrAl₄O₇(100), with [001] along [001], in 49.9 Å² and 162 atoms; the film is strained by −1.4% and −4.6% in the plane and +3.2% along its normal", "values": {"valence_offset_eV": 1.9, "conduction_offset_eV": -0.83, "work_of_separation_J_per_m2": 1.49, "shortest_distance_across_A": 2.32, "interface_dipole_eV": 0.44, "alignment": "straddling (type I), with the lower conduction edge in La₂Pd₂O₅ and the higher valence edge in La₂Pd₂O₅"}, "standard_errors": {}, "definitions": {"valence_offset_eV": "The film's valence edge less the substrate's.", "conduction_offset_eV": "The film's conduction edge less the substrate's.", "work_of_separation_J_per_m2": "The energy to part the interface into two relaxed slabs, with the film still strained.", "shortest_distance_across_A": "The shortest distance between an atom of the substrate and one of the film.", "interface_dipole_eV": "How far joining raises the film's levels against the substrate's, from where a common vacuum level puts them."}, "search": ["the learned potential PET-MAD, with D3's dispersion, relaxed 32 placings of 2 pairs of endings, and has a work of separation of 1.64 J/m² for this one", "SrAl₄O₇ ends, before relaxing and in one cell of its face, in SrO, Al₂O₄ at 1.5 Å, Al₂O₂ at 2.2 Å (the cut goes through a plane of Sr₂O₂, and leaves it partly filled, with SrO)", "La₂Pd₂O₅ ends, before relaxing and in one cell of its face, in LaO₂, Pd at 0.5 Å, LaO₂ at 1.0 Å, Pd at 1.4 Å"], "other_endings": ["in the same DFT with La₂Pd₂O₅ ending in La, O₂ at 1.1 Å, Pd at 1.6 Å, LaO₂ at 2.1 Å, which ranks 0.10 J/m² behind: valence offset +2.05 eV, conduction offset −0.68 eV, dipole −1.49 eV and work of separation 1.45 J/m², with a bare ionisation energy of 2.77 eV for La₂Pd₂O₅ and O–Al nearest across (its joined cell's furthest atom, of O, moved 0.90 Å)"], "bonding": "shortest distance across 2.32 Å (O–Sr, the film's atom first); contacts within 1.17 times their covalent radii and 0.7 Å of both atoms' shortest: O–Sr 4.0 per nm² at 2.32–2.40 Å, La–O 4.0 per nm² at 2.60–2.84 Å", "structure": {"cell_A": [[5.534, 0.0, 0.0], [0.0, 9.011, 0.0], [0.0, 0.0, 56.0]], "symbols": "Sr O O O Al Al O O Al Al O O O O Al Al O O Al Al O O Sr Sr O O O O Al Al O O Al Al O O O O Al Al O O Al Al O O Sr Sr O O O O Al Al O O Al Al O O O O Al Al O O Al Al O O Sr O O O La Pd O O La Pd O O Pd La O O Pd La O O O O La Pd O O La Pd O O Pd La O O Pd La O O O O La Pd O O La Pd O O Pd La O O Pd La O O O O La Pd O O La Pd O O Pd La O O Pd La O O O O La Pd O O La Pd O O Pd La O O Pd La O O", "substrate_atoms": 72, "positions_from_the_learned_potential_A": [[4.38, 6.59, 6.92], [3.36, 8.81, 6.63], [0.37, 4.99, 7.76], [3.28, 4.5, 7.6], [2.05, 8.6, 7.89], [4.4, 0.75, 7.73], [2.35, 6.95, 8.24], [5.16, 2.24, 7.6], [1.94, 5.26, 8.38], [4.73, 3.77, 8.21], [0.23, 8.62, 8.35], [2.95, 0.81, 8.81], [1.82, 4.8, 10.09], [4.58, 3.91, 10.05], [0.21, 8.2, 10.24], [2.98, 0.79, 10.54], [5.22, 6.61, 10.71], [2.55, 2.28, 11.25], [0.23, 4.98, 10.9], [3.04, 3.9, 10.99], [1.74, 8.63, 10.95], [4.57, 0.25, 10.98], [0.55, 1.71, 12.48], [3.32, 7.3, 12.48], [0.55, 4.28, 12.48], [3.32, 4.73, 12.48], [2.1, 0.35, 13.96], [4.87, 8.66, 13.96], [3.67, 3.97, 14.0], [0.91, 5.04, 14.0], [4.22, 2.34, 14.04], [1.45, 6.68, 14.04], [3.67, 0.78, 14.58], [0.91, 8.23, 14.58], [2.08, 4.0, 14.85], [4.85, 5.01, 14.85], [3.58, 0.5, 16.35], [0.81, 8.51, 16.35], [1.99, 3.72, 16.62], [4.76, 5.29, 16.62], [1.45, 2.17, 17.16], [4.22, 6.84, 17.16], [1.99, 0.54, 17.2], [4.76, 8.47, 17.2], [3.56, 4.16, 17.24], [0.8, 4.86, 17.24], [2.35, 6.22, 18.72], [5.12, 2.79, 18.72], [2.35, 8.78, 18.72], [5.12, 0.23, 18.72], [3.97, 4.89, 20.23], [1.13, 4.26, 20.21], [5.4, 8.54, 20.3], [2.62, 0.59, 20.22], [0.46, 6.92, 20.53], [3.16, 2.2, 20.02], [5.49, 5.33, 20.96], [2.73, 3.73, 20.64], [3.8, 8.66, 21.14], [1.04, 0.64, 21.14], [5.5, 4.85, 22.85], [2.75, 3.77, 22.36], [3.68, 8.24, 22.89], [0.92, 0.74, 22.94], [3.33, 6.55, 23.1], [0.63, 2.26, 23.75], [3.7, 4.9, 23.39], [1.35, 3.77, 23.43], [5.25, 8.64, 23.47], [2.37, 0.09, 23.62], [1.15, 6.94, 24.42], [2.5, 4.35, 24.69], [2.43, 8.63, 49.37], [5.16, 8.63, 49.36], [1.03, 4.18, 49.13], [3.8, 7.27, 48.91], [5.18, 5.83, 48.42], [2.41, 5.83, 48.41], [3.8, 1.21, 48.26], [1.03, 8.86, 47.97], [5.22, 3.11, 47.7], [2.38, 3.11, 47.7], [1.03, 6.27, 46.98], [3.8, 4.76, 46.69], [2.38, 0.35, 46.47], [5.22, 0.35, 46.47], [3.8, 7.98, 46.04], [1.03, 2.32, 45.79], [5.16, 6.58, 45.55], [2.44, 6.58, 45.55], [2.43, 3.94, 44.59], [5.17, 3.94, 44.59], [1.03, 8.24, 44.38], [3.8, 2.58, 44.02], [5.24, 1.23, 43.62], [2.36, 1.23, 43.62], [3.8, 5.8, 43.43], [1.04, 4.31, 43.13], [5.2, 7.5, 42.64], [2.41, 7.5, 42.64], [1.03, 1.68, 42.16], [3.8, 0.19, 41.85], [2.37, 4.77, 41.66], [5.24, 4.77, 41.66], [3.8, 3.41, 41.26], [1.04, 6.8, 40.87], [5.16, 2.04, 40.71], [2.44, 2.05, 40.71], [2.44, 8.45, 39.7], [5.16, 8.45, 39.7], [1.04, 3.7, 39.54], [3.8, 7.09, 39.14], [5.24, 5.73, 38.74], [2.36, 5.73, 38.74], [3.8, 1.3, 38.55], [1.04, 8.82, 38.25], [5.2, 3.0, 37.77], [2.41, 3.0, 37.77], [1.03, 6.19, 37.28], [3.8, 4.7, 36.98], [2.37, 0.26, 36.79], [5.24, 0.26, 36.79], [3.8, 7.92, 36.38], [1.04, 2.3, 36.0], [5.16, 6.55, 35.83], [2.44, 6.55, 35.83], [2.44, 3.95, 34.83], [5.16, 3.95, 34.83], [1.04, 8.2, 34.66], [3.8, 2.58, 34.27], [5.24, 1.23, 33.87], [2.36, 1.23, 33.87], [3.8, 5.8, 33.68], [1.04, 4.31, 33.38], [5.2, 7.5, 32.89], [2.41, 7.5, 32.89], [1.03, 1.68, 32.41], [3.8, 0.19, 32.1], [2.37, 4.77, 31.91], [5.24, 4.77, 31.91], [3.8, 3.41, 31.51], [1.04, 6.75, 31.15], [5.17, 2.05, 30.95], [2.44, 2.05, 30.96], [2.48, 8.44, 30.01], [5.18, 8.41, 29.97], [1.02, 3.64, 29.69], [3.8, 7.01, 29.49], [5.15, 5.59, 29.06], [2.35, 5.66, 29.1], [3.87, 1.28, 28.82], [1.09, 8.76, 28.56], [5.22, 2.93, 27.75], [2.39, 2.9, 27.91], [0.99, 6.16, 27.68], [3.7, 4.72, 27.2], [2.49, 0.21, 27.17], [5.29, 0.18, 27.1], [3.85, 7.84, 26.7], [1.12, 1.85, 26.25], [5.16, 6.38, 26.19], [2.41, 6.56, 26.35]], "relaxed_positions_A": [[4.38, 6.59, 6.92], [3.36, 8.81, 6.63], [0.37, 4.99, 7.76], [3.28, 4.5, 7.6], [2.05, 8.6, 7.89], [4.4, 0.75, 7.73], [2.35, 6.95, 8.24], [5.16, 2.24, 7.6], [1.94, 5.26, 8.38], [4.73, 3.77, 8.21], [0.23, 8.62, 8.35], [2.95, 0.81, 8.81], [1.82, 4.8, 10.09], [4.58, 3.91, 10.05], [0.21, 8.2, 10.24], [2.98, 0.79, 10.54], [5.22, 6.61, 10.71], [2.55, 2.28, 11.25], [0.23, 4.98, 10.9], [3.04, 3.9, 10.99], [1.74, 8.63, 10.95], [4.57, 0.25, 10.98], [0.55, 1.71, 12.48], [3.32, 7.3, 12.48], [0.55, 4.28, 12.48], [3.32, 4.73, 12.48], [2.1, 0.35, 13.96], [4.87, 8.66, 13.96], [3.67, 3.97, 14.0], [0.91, 5.04, 14.0], [4.22, 2.34, 14.04], [1.45, 6.68, 14.04], [3.67, 0.78, 14.58], [0.91, 8.23, 14.58], [2.08, 4.0, 14.85], [4.85, 5.01, 14.85], [3.58, 0.5, 16.35], [0.81, 8.51, 16.35], [1.99, 3.72, 16.62], [4.76, 5.29, 16.62], [1.45, 2.17, 17.16], [4.22, 6.84, 17.16], [1.99, 0.54, 17.2], [4.76, 8.47, 17.2], [3.56, 4.16, 17.24], [0.8, 4.86, 17.24], [2.35, 6.22, 18.72], [5.12, 2.79, 18.72], [2.35, 8.78, 18.72], [5.12, 0.23, 18.72], [3.97, 4.88, 20.2], [1.13, 4.27, 20.19], [5.4, 8.54, 20.31], [2.61, 0.59, 20.22], [0.46, 6.92, 20.5], [3.15, 2.2, 20.0], [5.49, 5.33, 20.95], [2.72, 3.73, 20.63], [3.8, 8.66, 21.13], [1.03, 0.65, 21.13], [5.49, 4.84, 22.83], [2.74, 3.77, 22.35], [3.68, 8.23, 22.88], [0.92, 0.74, 22.94], [3.32, 6.54, 23.07], [0.62, 2.27, 23.76], [3.69, 4.9, 23.38], [1.35, 3.77, 23.43], [5.25, 8.63, 23.44], [2.37, 0.09, 23.6], [1.16, 6.95, 24.45], [2.51, 4.35, 24.68], [2.42, 8.62, 49.37], [5.16, 8.62, 49.37], [1.03, 4.17, 49.14], [3.79, 7.26, 48.91], [5.18, 5.83, 48.42], [2.41, 5.82, 48.42], [3.79, 1.2, 48.26], [1.02, 8.85, 47.98], [5.21, 3.1, 47.7], [2.38, 3.1, 47.7], [1.02, 6.27, 46.98], [3.79, 4.75, 46.7], [2.37, 0.34, 46.47], [5.21, 0.34, 46.47], [3.79, 7.98, 46.04], [1.03, 2.31, 45.79], [5.15, 6.58, 45.55], [2.44, 6.57, 45.55], [2.43, 3.93, 44.59], [5.16, 3.94, 44.59], [1.03, 8.24, 44.39], [3.8, 2.57, 44.02], [5.23, 1.22, 43.62], [2.36, 1.22, 43.62], [3.8, 5.79, 43.43], [1.03, 4.31, 43.13], [5.19, 7.49, 42.65], [2.4, 7.49, 42.65], [1.03, 1.68, 42.16], [3.8, 0.19, 41.86], [2.36, 4.76, 41.66], [5.23, 4.76, 41.66], [3.8, 3.41, 41.26], [1.03, 6.8, 40.87], [5.16, 2.04, 40.71], [2.44, 2.04, 40.71], [2.44, 8.44, 39.7], [5.16, 8.44, 39.71], [1.03, 3.69, 39.54], [3.8, 7.08, 39.15], [5.23, 5.72, 38.75], [2.36, 5.73, 38.75], [3.8, 1.29, 38.56], [1.03, 8.81, 38.26], [5.19, 2.99, 37.77], [2.4, 2.99, 37.77], [1.03, 6.18, 37.29], [3.8, 4.69, 36.98], [2.36, 0.25, 36.79], [5.23, 0.25, 36.79], [3.8, 7.91, 36.39], [1.03, 2.29, 36.0], [5.16, 6.54, 35.84], [2.44, 6.54, 35.84], [2.44, 3.94, 34.83], [5.16, 3.94, 34.83], [1.03, 8.19, 34.67], [3.8, 2.57, 34.27], [5.23, 1.22, 33.87], [2.36, 1.22, 33.87], [3.8, 5.79, 33.68], [1.03, 4.31, 33.38], [5.19, 7.49, 32.9], [2.4, 7.49, 32.9], [1.03, 1.68, 32.41], [3.8, 0.19, 32.11], [2.36, 4.76, 31.92], [5.23, 4.76, 31.92], [3.8, 3.41, 31.51], [1.03, 6.74, 31.16], [5.16, 2.03, 30.95], [2.44, 2.04, 30.95], [2.47, 8.41, 30.0], [5.17, 8.39, 29.96], [1.02, 3.63, 29.71], [3.8, 6.99, 29.49], [5.15, 5.56, 29.07], [2.35, 5.63, 29.11], [3.86, 1.24, 28.81], [1.08, 8.72, 28.55], [5.21, 2.91, 27.75], [2.39, 2.88, 27.91], [0.99, 6.12, 27.67], [3.71, 4.7, 27.23], [2.48, 0.19, 27.15], [5.29, 0.16, 27.08], [3.85, 7.81, 26.69], [1.11, 1.84, 26.28], [5.15, 6.33, 26.17], [2.42, 6.52, 26.35]], "largest_force_eV_per_A": 0.014}, "notes_on_the_results": {"warnings": ["SrAl₄O₇'s bare levels, and so the dipole, are those of its partly filled plane, and may be far from a real surface's. So may the line-up, where the crystals hardly bond.", "In the slab of La₂Pd₂O₅, the elements' potentials have shifted from the bulk's by amounts that differ by 0.26 eV, and their mean places its edges.", "The joined cell has rearranged, moving an atom of O in SrAl₄O₇ by 1.2 Å, and another search could end elsewhere."]}, "run_times": ["structure search with the learned potential PET-MAD and D3 (162 atoms): 380 s on 16 vCPUs (Intel Xeon).", "r²SCAN+rVV10 potentials and edges of a bulk crystal in our DFT code, 2 runs (18 to 24 atoms): 6 to 8 s each on 16 vCPUs (AMD EPYC).", "HSE06 band edges of a bulk crystal in our DFT code, 2 runs (18 to 24 atoms): 15 to 20 s each on 16 vCPUs (AMD EPYC, Intel Xeon).", "r²SCAN+rVV10 relaxation of a slab in our DFT code, 5 runs (72 to 162 atoms): 85 to 767 s each on 16 vCPUs (Intel Xeon).", "r²SCAN+rVV10 single point of a slab in our DFT code, 5 runs (72 to 162 atoms): 52 to 487 s each on 16 vCPUs (Intel Xeon)."]}